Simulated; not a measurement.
{"property": "nucleation of a metal on a surface: a small cluster, flat against heaped", "metal": "Cu", "atoms": 6, "substrate": "bare AlN(10-10)", "series": ["Cu clusters on bare AlN(10-10), by the number of atoms", "Clusters of 6 atoms on bare AlN(10-10), by the metal", "Clusters of 6 Cu atoms, by the substrate"], "slab": "The slab was cut from the bulk crystal, with 4 bilayers and a bare, relaxed back. The lowest 2 are held. Its cell has 96 atoms.", "method": "Plane-wave PAW DFT, with a dipole correction, a 2×2 k-mesh and 0.03 eV of Gaussian smearing, from which the energies are extrapolated to none. r²SCAN+rVV10 (cutoff 510 eV) chose the structures. PBEsol (510 eV) and rev-vdW-DF2 (510 eV) relaxed those again wherever they give a value, with no wider search. All are on r²SCAN+rVV10's lattice. HSE06+D3(BJ) (510 eV) gives single points on r²SCAN+rVV10's structures. In the DFT code each final energy had a search for lower electronic states with collinear spins, which doesn't try every magnetic order. There is no spin–orbit, zero-point or thermal term, and no vibrations were calculated. The free atom is in each method's lowest state, which needn't be the real atom's.", "search": "The learned potentials PET-MAD-S v1.6.0 and PET-OMat-S v1.0.0 (with D3) and a third one relaxed 510 random, grown and altered starts, and any that split or came within 4.3 Å of its periodic image was dropped. r²SCAN+rVV10 at 450 eV on a 1×1 k-mesh shifted off Γ began to relax 23 of their low structures, and went on with 5, of which 2 had the full settings. A potential also chose some of the relaxations' steps, but every structure here ends on DFT's own forces (at most 0.06 eV/Å, or 0.08 in the other relaxed methods).", "definitions": "A cluster is heaped if an atom sits on top of others, or stands over 1.2 Å above one and clearly further from the slab, so an upright one counts. Any other is called flat, and can be tilted, puckered or even three-dimensional. Either may be a saddle. One under which a bond of the slab has parted counts apart, as reacted. Reactions, alloying and defects weren't searched for. But for their difference, the energies are of the lower of flat and heaped, and a positive binding is a gain.", "known_errors": "This method missed our own marks against measurements. In r²SCAN+rVV10, dimers' binding on metals had a median error of 47% (0.09 eV; always guessing the measured median gives 34%), too strong in 6 of 14, with the right sign in 10 of 11 changes over 0.1 eV. Lone atoms' binding, nearly all on metals, had a median error of 26% (0.53 eV; always guessing the measured median gives 15%), too strong in 21 of 26, with the right sign in 48 of 62 changes over 0.1 eV. Whether the flat cluster of six is the lower gave the observed wetting in 50 of 59 pairs, and wrongly said 'wets' in 9 and 'does not wet' in 0, while guessing that metals alone are wetted gets 50. No nitride, silica or passivated face was among these. A search of twice the effort from another seed, on 25 random pairs of this sort, ended over 0.1 eV lower for 8 of 129 structures and as much higher for 1 (by at most 1.2 eV, or 11% of that one's binding against free atoms). It found 6 forms that the first hadn't, and missed 3. With a denser mesh (and a metal one layer thicker) or a wider sheet, the binding per atom of 12 clusters of four against free atoms moved by at most 0.09 eV (2%). Heaped less flat moved by at most 0.11 eV (10% of its mean size), but for one case whose new search missed the lowest heap, by 2.0 eV.", "note": "Its flat form's atoms differ in height by 0.8 Å, so that form isn't a level layer.", "energies_eV": {"heaped less flat, for the whole cluster (positive if flat is lower)": {"r²SCAN+rVV10": 0.2, "PBEsol": 0.22, "rev-vdW-DF2": 0.15, "HSE06+D3(BJ)": 0.07}, "binding per atom, against lone adatoms": {"r²SCAN+rVV10": 0.77, "PBEsol": 0.87, "rev-vdW-DF2": 0.76, "HSE06+D3(BJ)": 0.68}, "binding of the last atom, against a lone adatom": {"r²SCAN+rVV10": 1.03, "PBEsol": 1.14, "rev-vdW-DF2": 0.95}, "energy per atom over the bulk metal": {"r²SCAN+rVV10": 0.87, "PBEsol": 0.81, "rev-vdW-DF2": 0.7}, "binding per atom, against free atoms": {"r²SCAN+rVV10": 3.27, "PBEsol": 3.27, "rev-vdW-DF2": 2.9, "HSE06+D3(BJ)": 2.86}, "binding against two clusters, of 4 and 2 atoms": {"r²SCAN+rVV10": 1.33, "PBEsol": 1.37, "rev-vdW-DF2": 1.04, "HSE06+D3(BJ)": 0.84}, "binding against two clusters, of 3 and 3 atoms": {"r²SCAN+rVV10": 1.13, "PBEsol": 1.18, "rev-vdW-DF2": 1.02}}, "agreement_on_the_sign": {"heaped less flat, for the whole cluster (positive if flat is lower)": "all 4 methods agree", "binding per atom, against lone adatoms": "all 4 methods agree"}, "structures_in_r²SCAN+rVV10": {"surface_cell_ang": [[10.56, 0.0], [-4.69, 8.77]], "flat": {"shape": "three-dimensional", "raised_atoms": 0, "distances_between_neighbours_ang": [2.33, 2.33, 2.33, 2.33, 2.37, 2.37, 2.57, 2.69, 2.69], "each_atom's_nearest_in_the_slab_ang": ["Al 2.71, Al 2.86", "Al 2.71, Al 2.86", "N 1.97", "N 1.91", "N 1.97", "N 1.91"], "heights_over_the_clean_slab's_highest_atom_but_H_ang": [2.35, 2.35, 1.54, 1.57, 1.54, 1.83], "largest_move_of_a_slab_atom_but_H_ang": 0.32, "bader_charge_e": -0.51, "atoms'_Hirshfeld_moments_muB": [0.0, 0.0, 0.0, 0.0, 0.0, 0.0], "moment_of_the_cell_muB": 0.0, "highest_filled_and_lowest_empty_level_on_the_mesh_from_the_vacuum_eV": [-4.3, -3.65], "binding_within_the_cluster_lifted_off_and_frozen_eV": 11.62, "binding_of_that_frozen_cluster_to_the_slab_eV": 7.98, "distance_to_its_periodic_image_ang": 6.2, "atoms_from_its_middle_ang": ["Cu 0.87 1.09 0.49", "Cu -1.39 -0.12 0.49", "Cu 2.90 0.27 -0.32", "Cu 0.60 -1.13 -0.29", "Cu -1.84 -2.26 -0.32", "Cu -1.15 2.14 -0.03"], "nearest_slab_atoms_ang": ["N 1.11 -2.08 -1.87", "N -1.29 2.41 -1.92", "N -1.62 -3.53 -1.81", "N 3.83 -0.61 -1.81", "Al -0.40 0.74 -1.88", "Al -3.07 -0.68 -1.76", "Al 2.27 2.17 -1.76", "Al 2.18 -0.75 -2.70", "Al -0.58 -2.23 -2.70", "N 1.26 0.89 -2.76", "N -1.44 -0.55 -2.76", "Al -3.31 -3.73 -2.61", "Al 4.94 0.68 -2.61", "Al -2.93 2.10 -2.68", "Al -0.12 3.61 -2.68", "N -4.15 -2.02 -2.67", "N 3.98 2.33 -2.67", "Al 1.95 -3.65 -2.09"]}, "heaped": {"shape": "three-dimensional", "raised_atoms": 1, "distances_between_neighbours_ang": [2.31, 2.31, 2.33, 2.34, 2.38, 2.4, 2.4, 2.49, 2.6], "each_atom's_nearest_in_the_slab_ang": ["N 1.97", "Al 2.73, Al 2.74", "N 1.92", "N 1.97", "N 1.92", "N 4.14"], "heights_over_the_clean_slab's_highest_atom_but_H_ang": [1.55, 2.36, 1.86, 1.55, 1.86, 3.81], "largest_move_of_a_slab_atom_but_H_ang": 0.31, "bader_charge_e": -0.3, "atoms'_Hirshfeld_moments_muB": [0.0, 0.0, 0.0, 0.0, 0.0, 0.0], "moment_of_the_cell_muB": 0.0, "highest_filled_and_lowest_empty_level_on_the_mesh_from_the_vacuum_eV": [-3.9, -3.2], "binding_within_the_cluster_lifted_off_and_frozen_eV": 10.65, "binding_of_that_frozen_cluster_to_the_slab_eV": 8.75, "distance_to_its_periodic_image_ang": 6.2, "atoms_from_its_middle_ang": ["Cu 2.16 -1.28 -0.62", "Cu 0.18 -0.34 0.20", "Cu 0.35 1.99 -0.30", "Cu -0.13 -2.51 -0.62", "Cu -1.85 0.82 -0.30", "Cu -0.71 1.32 1.64"], "nearest_slab_atoms_ang": ["N -2.15 0.72 -2.19", "N 0.60 2.18 -2.19", "N 0.23 -3.72 -2.13", "N 2.96 -2.26 -2.13", "Al 1.45 0.50 -2.08", "Al -1.22 -0.92 -2.08", "Al 1.28 -2.40 -2.98", "Al -1.46 -3.89 -2.93", "Al 4.05 -0.95 -2.93", "Al -1.03 1.94 -3.00", "N 0.40 -0.74 -3.07", "N -2.31 -2.20 -3.00", "N 3.12 0.70 -3.00", "Al -3.79 0.47 -2.96", "Al 1.72 3.42 -2.96"]}}, "states_in_HSE06+D3(BJ)": {"flat": {"moment_of_the_cell_muB": 0.0, "highest_filled_and_lowest_empty_level_on_the_mesh_from_the_vacuum_eV": [-4.24, -3.21]}, "heaped": {"moment_of_the_cell_muB": 0.0, "highest_filled_and_lowest_empty_level_on_the_mesh_from_the_vacuum_eV": [-3.95, -2.77]}, "clean slab": {"band_edges_from_the_vacuum_on_a_2x2_mesh_through_Gamma_eV": [-6.3, -2.43]}, "D3's_part_of_heaped_less_flat_which_can_jump_with_coordination_eV": 0.19}, "lone_adatom": {"binding_against_the_free_atom_eV": {"r²SCAN+rVV10": 2.49, "PBEsol": 2.39, "rev-vdW-DF2": 2.14, "HSE06+D3(BJ)": 2.18}, "in_r²SCAN+rVV10": {"each_atom's_nearest_in_the_slab_ang": ["N 1.90"], "heights_over_the_clean_slab's_highest_atom_but_H_ang": [1.51], "largest_move_of_a_slab_atom_but_H_ang": 0.24, "bader_charge_e": -0.11, "atoms'_Hirshfeld_moments_muB": [0.5], "moment_of_the_cell_muB": 1.0, "highest_filled_and_lowest_empty_level_on_the_mesh_from_the_vacuum_eV": [-4.67, -3.33]}}, "free_atom's_unpaired_electrons": {"r²SCAN+rVV10": 1.0, "PBEsol": 1.0, "rev-vdW-DF2": 1.0, "HSE06+D3(BJ)": 1.0}, "bulk_metal_cohesive_energy_eV": {"r²SCAN+rVV10": 4.14, "PBEsol": 4.08, "rev-vdW-DF2": 3.6}, "clean_slab_in_r²SCAN+rVV10": {"band_edges_from_the_vacuum_on_a_2x2_mesh_through_Gamma_eV": [-5.83, -2.68]}, "other_runs": "Those of the lone adatom, the clean slab and the other references are in this pair's record of two atoms, and each smaller cluster's in its own.", "run_times": ["relaxations with a learned potential, and not DFT, 5 runs (102 atoms): 1 to 16 s each on one shared H100.", "search for a cluster's structures on the learned potential PET-MAD-S v1.6.0 (102 atoms): 550 s on 8 vCPUs (AMD EPYC).", "search for a cluster's structures on the learned potential PET-OMat-S v1.0.0 (102 atoms): 621 s on 8 vCPUs (AMD EPYC).", "r²SCAN+rVV10 points of a first look at a cluster, in the DFT code, 9 runs (102 atoms): 88 to 130 s each on 8 vCPUs (AMD EPYC).", "r²SCAN+rVV10 points of a first look at a cluster (first steps chosen on PET-MAD-S v1.6.0, corrected to them), in the DFT code, 9 runs (102 atoms): 104 to 152 s each on 8 vCPUs (AMD EPYC, Intel Xeon).", "r²SCAN+rVV10 points of a first look at a cluster (first steps chosen on PET-OMat-S v1.0.0, corrected to them), in the DFT code, 5 runs (102 atoms): 112 to 134 s each on 8 vCPUs (AMD EPYC).", "r²SCAN+rVV10 points that relax a cluster (first steps chosen on PET-OMat-S v1.0.0, corrected to them), in the DFT code, 2 runs (102 atoms): 39 to 82 s each on 8 vCPUs (AMD EPYC).", "r²SCAN+rVV10 points that relax a cluster (first steps chosen on PET-MAD-S v1.6.0, corrected to them), in the DFT code, 2 runs (102 atoms): 43 to 256 s each on 8 vCPUs (AMD EPYC).", "r²SCAN+rVV10 points that relax a cluster, in the DFT code (102 atoms): 27 s on 8 vCPUs (AMD EPYC).", "r²SCAN+rVV10 points that relax a cluster, with the search for lower states (first steps chosen on PET-OMat-S v1.0.0, corrected to them), in the DFT code (102 atoms): 364 s on 16 vCPUs (AMD EPYC).", "r²SCAN+rVV10 points that relax a cluster, with the search for lower states, in the DFT code (102 atoms): 255 s on 16 vCPUs (AMD EPYC).", "PBEsol points that relax a cluster, with the search for lower states (first steps chosen on PET-OMat-S v1.0.0, corrected to them), in the DFT code (102 atoms): 152 s on 16 vCPUs (AMD EPYC).", "rev-vdW-DF2 points that relax a cluster, with the search for lower states (first steps chosen on PET-OMat-S v1.0.0, corrected to them), in the DFT code (102 atoms): 160 s on 16 vCPUs (AMD EPYC).", "HSE06+D3(BJ) single point of a cluster on its slab, with the search for lower states, in the DFT code, 2 runs (102 atoms): 35 to 63 s each on one H200.", "r²SCAN+rVV10 single points of a cluster lifted off its slab, with the search for lower states, in the DFT code, 2 runs (6 atoms): 100 to 120 s each on 8 vCPUs (AMD EPYC).", "PBEsol points that relax a cluster, with the search for lower states, in the DFT code (102 atoms): 143 s on 16 vCPUs (AMD EPYC).", "rev-vdW-DF2 points that relax a cluster, with the search for lower states, in the DFT code (102 atoms): 189 s on 16 vCPUs (Intel Xeon)."]}